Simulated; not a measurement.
{"subject": "Segregation of P to the (10-13)[1-210] symmetric tilt boundary of Ru (hcp)", "series": ["Guests at the (10-13)[1-210] symmetric tilt boundary of Ru (hcp), in which the guest changes", "P at the grain boundaries of Ru (hcp), in which the boundary changes", "P at the (10-13)[1-210] symmetric tilt boundary of hcp metals, in which the host changes"], "method": "Plane-wave PAW r²SCAN, at a cutoff of 450 eV, with no spin–orbit coupling, zero-point energy or entropy. The periodic cell has 132 sites and one guest for every 0.67 nm² of the boundary, 8.1 Å from its images. Its size is fixed, and its second boundary, whose atoms are held, is 13.5 Å away. The learned potential PET-MAD proposed forms at the boundary from 62 starts. r²SCAN relaxed 7 of those forms, mostly the likeliest to be lowest. The perfect crystal, in a cell of 96 sites, was searched likewise. The starts had the guest both on sites and in holes, and an atom that it replaces goes to the perfect crystal. A guest beside a vacancy wasn't tried, and a large one may lie lower there. Relaxations ran to 0.015 eV/Å, looser than the program's default, on 6 k-points with a Gaussian smearing of 0.25 eV. Each energy is a single point on 30 k-points, at a smearing of 0.15 eV, with a search for lower electronic states, extrapolated to no smearing. In those the program solves a few k-points and interpolates to the rest, which isn't its default, and the search's trials take a coarser mesh. The other cells' meshes are about as dense. The other methods are such single points on r²SCAN's lowest structures, scaled to their own volume of Ru: PBEsol (360 eV, lengths × 0.9954) and RPBE (360 eV, lengths × 1.0116). Neighbours are an element's atoms up to 1.25 times as far as its nearest. A segregation energy is a form's energy less that of the guest's lowest form in the perfect crystal, so a negative one means that the boundary binds it. Whether the guest would dissolve or precipitate isn't tested.", "known_errors": "In our tests on 14 cases in metals, twice the area moved the lowest segregation energy by 0.04 eV on average (6% of the mean size, and at most 0.20 eV), and the change in the work of separation by 0.05 eV on average (5% of the mean size, and at most 0.39 eV). Harder searches on other potentials found a form over 0.05 eV lower, in the bulk or at the boundary, in none of 40 random cases, and on the faces in 1 of 40.", "lab_check": "This sort missed its lab check, of segregation energies in metals. Differences between guests' enthalpies in one metal were off by 0.43 eV, or 139% of their measured size. The median of three of our higher-energy boundaries stood for a polycrystal. Ours is the lowest site's energy at 0 K, while a measurement is made hot, and averages over many sites.", "clean_boundary": {"method": "r²SCAN", "crystal": "hcp", "disorientation_deg": 62.47, "energy_J_m2": 0.772, "excess_volume_A": 0.11, "work_of_separation_J_m2": 5.85, "roomiest_hole_radius_A": 2.06, "roomiest_hole_radius_in_the_bulk_A": 1.89, "repeat_in_coincidence_cells": 1, "found_by": "A search of 1,768 trials on interatomic potentials, ranked by the learned PET-MAD, varied the grains' slide, the boundary's number of atoms and its repeat, at the crystal's composition. r²SCAN relaxed the lowest candidates, and this is the lowest of those that ended soundly, or the simplest that ties with it."}, "in_the_perfect_crystal": [{"form": "in place of Ru", "r²SCAN": {"site_without_the_guest": {"neighbours": "12 Ru at a mean 2.67 Å", "Voronoi_volume_A3": 13.5}, "guest_to_neighbours_A": {"Ru": [2.63, 2.63, 2.63, 2.63, 2.64, 2.64, 2.71, 2.71, 2.72, 2.72, 2.73, 2.73]}, "guest_Voronoi_volume_A3": 13.5, "largest_move_of_the_host_A": 0.02, "guest_Bader_charge_e": -0.37}}], "at_the_boundary": [{"form": "in place of Ru, 1.3 Å from the plane", "such_places_per_nm2": 9.0, "r²SCAN": {"site_without_the_guest": {"neighbours": "11 Ru at a mean 2.65 Å", "Voronoi_volume_A3": 13.8}, "guest_to_neighbours_A": {"Ru": [2.41, 2.49, 2.5, 2.5, 2.63, 2.63, 2.73, 2.77, 2.77, 2.88, 2.88]}, "guest_Voronoi_volume_A3": 13.6, "largest_move_of_the_host_A": 0.18, "guest_Bader_charge_e": -0.35, "segregation_energy_eV": -1.11}}, {"form": "interstitial, on the plane", "such_places_per_nm2": 4.5, "r²SCAN": {"nearest_site_of_the_clean_cell_A": 2.04, "guest_to_neighbours_A": {"Ru": [2.21, 2.21, 2.23, 2.23, 2.23, 2.23, 2.62, 2.62]}, "guest_Voronoi_volume_A3": 10.0, "largest_move_of_the_host_A": 0.17, "guest_Bader_charge_e": -0.16, "segregation_energy_eV": -0.85}}, {"form": "in place of Ru, on the plane (the tightest site)", "such_places_per_nm2": 4.5, "r²SCAN": {"site_without_the_guest": {"neighbours": "12 Ru at a mean 2.67 Å", "Voronoi_volume_A3": 13.4}, "guest_to_neighbours_A": {"Ru": [2.5, 2.51, 2.51, 2.51, 2.56, 2.56, 2.8, 2.8, 2.86, 2.86, 2.86, 2.86]}, "guest_Voronoi_volume_A3": 13.4, "largest_move_of_the_host_A": 0.1, "guest_Bader_charge_e": -0.37, "segregation_energy_eV": -0.43}}, {"form": "in place of Ru, on the plane (the roomiest site)", "such_places_per_nm2": 4.5, "r²SCAN": {"site_without_the_guest": {"neighbours": "12 Ru at a mean 2.73 Å", "Voronoi_volume_A3": 14.6}, "guest_to_neighbours_A": {"Ru": [2.53, 2.53, 2.54, 2.54, 2.78, 2.79, 2.8, 2.8, 2.8, 2.8, 3.01, 3.01]}, "guest_Voronoi_volume_A3": 14.6, "largest_move_of_the_host_A": 0.07, "guest_Bader_charge_e": -0.37, "segregation_energy_eV": -0.12}}, {"form": "in place of Ru, 1.3 Å from the plane", "such_places_per_nm2": 9.0, "r²SCAN": {"site_without_the_guest": {"neighbours": "12 Ru at a mean 2.69 Å", "Voronoi_volume_A3": 13.7}, "guest_to_neighbours_A": {"Ru": [2.48, 2.52, 2.52, 2.54, 2.72, 2.72, 2.73, 2.74, 2.74, 2.75, 3.03, 3.03]}, "guest_Voronoi_volume_A3": 13.8, "largest_move_of_the_host_A": 0.05, "guest_Bader_charge_e": -0.35, "segregation_energy_eV": -0.06}}, {"form": "in place of Ru, 3.6 Å from the plane", "such_places_per_nm2": 9.0, "r²SCAN": {"site_without_the_guest": {"neighbours": "12 Ru at a mean 2.68 Å", "Voronoi_volume_A3": 13.6}, "guest_to_neighbours_A": {"Ru": [2.58, 2.59, 2.6, 2.61, 2.67, 2.68, 2.69, 2.7, 2.73, 2.75, 2.79, 2.81]}, "guest_Voronoi_volume_A3": 13.6, "largest_move_of_the_host_A": 0.04, "guest_Bader_charge_e": -0.39, "segregation_energy_eV": 0.01}}], "lowest_form": {"segregation_energy_eV": {"r²SCAN": -1.11, "PBEsol": -1.08, "RPBE": -1.03}, "agreement": "The methods agree on the sign. In r²SCAN, PBEsol and RPBE the boundary binds the guest. They span 0.08 eV, or 7% of the largest."}, "cohesion": {"method": "The cell is parted at the weakest cut that was found for the clean boundary (others may be as weak) by 13 Å of vacuum, with a dipole correction, and relaxed. The change in the work of separation is the guest's energy on the faces less that in its lowest form at the boundary (Rice and Wang's measure), so a positive one strengthens it and a negative one embrittles it. This is ideal brittle parting, with no plasticity, and it matters only as far as the guest gathers there. r²SCAN relaxed 3 of the potential's forms on the faces.", "lab_check": "This sort passed its lab check, of the sign of a guest's effect on cohesion in metals. Most of those measurements are loose, and the size of the change is unchecked.", "doubts": ["Some of these results are doubtful; see the notes after them."], "with_the_guest_in_its_lowest_form_on_or_just_under_either_face": {"form": "added, 0.7 Å beyond the outermost plane of a face", "r²SCAN": {"guest_to_neighbours_A": {"Ru": [2.38, 2.38, 2.44, 2.44, 2.61]}, "largest_move_of_the_host_A": 0.1, "guest_Bader_charge_e": -0.35, "change_in_work_function_eV": 0.17, "segregation_energy_eV": -3.21}, "change_in_work_of_separation_eV_per_guest": {"r²SCAN": -2.1, "PBEsol": -2.0, "RPBE": -1.98}, "at_this_coverage": {"r²SCAN": {"J_m2": -0.5, "percent_of_the_clean_work": -8.6}}, "agreement": "The methods agree on the sign. In r²SCAN, PBEsol and RPBE it lowers the work of separation of the boundary. They span 0.12 eV, or 6% of the largest."}, "with_the_guest_left_where_that_cut_finds_it": {"form": "in place of Ru, 0.2 Å beneath the outermost plane of a face", "r²SCAN": {"site_without_the_guest": {"neighbours": "7 Ru at a mean 2.60 Å"}, "guest_to_neighbours_A": {"Ru": [2.37, 2.51, 2.51, 2.55, 2.55, 2.75, 2.76]}, "largest_move_of_the_host_A": 0.06, "guest_Bader_charge_e": -0.42, "change_in_work_function_eV": -0.04, "segregation_energy_eV": -2.72}, "change_in_work_of_separation_eV_per_guest": {"r²SCAN": -1.61, "PBEsol": -1.58, "RPBE": -1.5}, "at_this_coverage": {"r²SCAN": {"J_m2": -0.39, "percent_of_the_clean_work": -6.6}}, "agreement": "The methods agree on the sign. In r²SCAN, PBEsol and RPBE it lowers the work of this parting, which isn't the easiest. They span 0.11 eV, or 7% of the largest."}, "notes_on_the_results": {"doubts": ["In r²SCAN, on the faces, the cell without the guest is magnetic, which may be an artefact."]}}, "structure": {"about": "The lowest form at the boundary, relaxed in r²SCAN, in Å, from the guest outwards. The boundary is normal to z.", "cell": [[8.112, 0.0, 0.0], [4.056, 8.217, 0.0], [0.0, 0.0, 26.949]], "atoms": "P 0.00 0.00 0.00; Ru 0.00 0.11 2.40; Ru 0.00 -0.11 -2.49; Ru -1.36 -1.86 -0.97; Ru 1.37 -1.86 -0.97; Ru -1.34 1.87 -1.26; Ru 1.35 1.87 -1.26; Ru 0.00 -2.37 1.36; Ru -2.76 0.13 0.09; Ru 2.77 0.13 0.09; Ru -1.38 2.14 1.35; Ru 1.38 2.14 1.35; Ru -2.70 -0.13 -2.50; Ru 2.71 -0.13 -2.50; Ru -2.72 0.12 2.58; Ru 2.72 0.12 2.58; Ru 2.71 -2.35 1.34; Ru -2.71 -2.35 1.34; Ru 0.00 3.92 0.00; Ru 0.00 2.33 -3.46; Ru -1.35 -1.89 3.64; Ru 1.36 -1.89 3.64; Ru 1.35 -2.12 -3.66; Ru -1.35 -2.12 -3.66; Ru 0.00 -3.88 -2.23; Ru -1.34 1.86 3.93; Ru 1.35 1.86 3.93; Ru -4.05 -1.88 -0.98; Ru 4.06 1.91 -1.29; Ru 0.00 3.93 2.67; Ru 4.06 2.11 1.32; Ru 2.71 3.94 -0.01; Ru -1.35 0.31 -4.70; Ru 1.36 0.32 -4.70; Ru -2.70 2.33 -3.48; Ru 2.70 2.32 -3.48; Ru 0.00 -0.13 5.11; Ru -2.70 -3.89 -2.24; Ru 2.70 3.92 2.65; Ru -4.05 -1.89 3.66; Ru -2.70 -0.14 5.17; Ru 2.70 -0.14 5.17; Ru -4.06 -2.13 -3.66; Ru 4.06 1.88 3.95; Ru 0.00 -1.68 -5.91; Ru 4.06 0.31 -4.69; Ru 0.00 -3.90 4.90; Ru 0.00 2.10 -6.10; Ru -1.35 4.10 -4.89; Ru 1.35 4.10 -4.89; Ru 0.00 2.31 6.14; Ru 5.40 3.94 0.00; Ru -2.70 -1.68 -5.91; Ru 2.70 -1.68 -5.91; Ru 1.35 -2.14 6.32; Ru -1.35 -2.14 6.32; Ru -2.70 -3.90 4.91; Ru -2.70 2.09 -6.10; Ru 2.70 2.09 -6.10; Ru -5.41 -3.89 -2.24; Ru -2.70 2.31 6.14; Ru 2.70 2.31 6.14; Ru 5.41 3.92 2.65; Ru 1.35 0.09 -7.32; Ru -1.35 0.09 -7.32; Ru -1.34 0.30 7.35; Ru 1.35 0.30 7.35; Ru 4.06 4.10 -4.89; Ru -4.06 -2.14 6.33; Ru -1.35 -3.68 -7.14; Ru 1.35 -3.68 -7.14; Ru -5.41 -3.90 4.91; Ru 4.06 0.09 -7.32; Ru 4.06 0.30 7.35; Ru -1.35 4.09 7.55; Ru 1.35 4.09 7.55; Ru 0.00 -1.69 8.57; Ru 0.00 -1.92 -8.57; Ru -1.35 2.54 -8.30; Ru 1.35 2.54 -8.30; Ru -4.06 -3.68 -7.13; Ru 0.00 2.09 8.77; Ru 2.70 -1.69 8.57; Ru -2.70 -1.69 8.57; Ru -2.71 -1.92 -8.57; Ru 2.71 -1.92 -8.57; Ru 2.70 2.08 8.76; Ru -2.70 2.08 8.76; Ru 4.06 4.09 7.56; Ru 0.00 0.52 -9.52; Ru 4.06 2.54 -8.30; Ru -2.70 0.52 -9.52; Ru 2.70 0.52 -9.52; Ru -1.35 0.08 9.98; Ru 1.35 0.08 9.98; Ru 1.35 -3.68 9.80; Ru -1.35 -3.68 9.80; Ru 1.35 -3.94 -9.82; Ru -1.35 -3.94 -9.82; Ru 4.06 0.08 9.98; Ru -1.35 -1.54 -10.81; Ru 1.35 -1.54 -10.81; Ru -1.35 2.27 -10.89; Ru 1.35 2.27 -10.89; Ru -4.05 -3.68 9.80; Ru -4.06 -3.93 -9.82; Ru -1.35 2.54 10.96; Ru 1.35 2.54 10.96; Ru 0.00 -1.92 11.23; Ru -4.06 -1.54 -10.81; Ru 2.70 -1.92 11.23; Ru -2.70 -1.92 11.23; Ru 4.06 2.27 -10.89; Ru 4.06 2.54 10.96; Ru 0.00 0.30 -12.14; Ru 0.00 0.52 12.18; Ru -2.70 0.30 -12.14; Ru 2.70 0.30 -12.14; Ru -2.70 0.52 12.18; Ru 2.70 0.52 12.18; Ru 0.00 -3.47 -12.14; Ru -2.70 -3.47 -12.14; Ru 1.35 -3.94 12.48; Ru -1.35 -3.94 12.48; Ru -1.35 -1.54 13.47; Ru 1.35 -1.54 13.47; Ru -1.35 2.27 -13.40; Ru 1.35 2.27 -13.40; Ru -4.06 -3.94 12.48; Ru -5.41 -3.47 -12.14; Ru -4.06 -1.54 13.47; Ru 4.06 2.27 -13.40"}, "run_times": ["relaxations with the learned potential PET-MAD, which propose the guest's sites, 3 runs (96 to 132 atoms): 162 to 262 s each on 16 vCPUs (AMD EPYC, Intel Xeon).", "r²SCAN relaxation, 13 runs (96 to 133 atoms): 79 to 2,604 s each on 8 vCPUs (AMD EPYC, Intel Xeon).", "r²SCAN single point, with a search for lower electronic states, in the DFT code, 2 runs (96 atoms): 659 to 805 s each on 8 vCPUs (AMD EPYC).", "PBEsol stresses of the perfect crystal, for its lattice, in the DFT code (2 atoms): 13 s on 16 vCPUs (AMD EPYC).", "PBEsol single point, with a search for lower electronic states, in the DFT code, 2 runs (96 atoms): 295 to 418 s each on 8 vCPUs (AMD EPYC).", "RPBE stresses of the perfect crystal, for its lattice, in the DFT code (2 atoms): 13 s on 16 vCPUs (AMD EPYC).", "RPBE single point, with a search for lower electronic states, in the DFT code, 2 runs (96 atoms): 255 to 379 s each on 8 vCPUs (AMD EPYC).", "r²SCAN single point, with a search for lower electronic states, in the DFT code, 7 runs (132 to 133 atoms): 970 to 2,715 s each on 16 vCPUs (AMD EPYC, Intel Xeon).", "PBEsol single point, with a search for lower electronic states, in the DFT code (132 atoms): 428 s on 16 vCPUs (Intel Xeon).", "PBEsol single point, with a search for lower electronic states, in the DFT code, 2 runs (132 atoms): 26 to 39 s each on one H200.", "RPBE single point, with a search for lower electronic states, in the DFT code (132 atoms): 387 s on 16 vCPUs (AMD EPYC).", "RPBE single point, with a search for lower electronic states, in the DFT code, 2 runs (132 atoms): 26 to 37 s each on one H200.", "r²SCAN relaxation, 4 runs (132 to 133 atoms): 284 to 685 s each on 16 vCPUs (AMD EPYC, Intel Xeon).", "r²SCAN single point, with a search for lower electronic states, in the DFT code (132 atoms): 282 s on one H200.", "r²SCAN single point, with a search for lower electronic states, in the DFT code, 2 runs (132 to 133 atoms): 4,628 to 6,628 s each on 32 vCPUs (AMD EPYC, Intel Xeon).", "PBEsol single point, with a search for lower electronic states, in the DFT code, 2 runs (132 to 133 atoms): 35 s each on one H100.", "RPBE single point, with a search for lower electronic states, in the DFT code, in which at least one calculation stopped for want of memory, 2 runs: 173 to 290 s each on 16 vCPUs (Intel Xeon).", "RPBE single point, with a search for lower electronic states, in the DFT code, 2 runs (132 to 133 atoms): 42 to 49 s each on one H100."]}